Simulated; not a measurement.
{"formula": "MgAu4Al", "space_group": "C2/m", "property": "Bader charges", "method": {"name": "r²SCAN, with Bader's analysis of the density", "program": "our DFT code", "known_error": "In our tests on over 100 crystals, our DFT code's and VASP's mean charges of an element differed by 0.01 e in the median, and by about 0.3 e at most, in perchlorates, where our DFT code's match a calculation with all the electrons."}, "notes": ["Sites are numbered by element in the order of the structure's list, and are given only where an element's atoms differ by 0.05 e or more.", "A Bader charge is not an oxidation state: in a salt it's usually smaller, and in an alloy it also counts how the atoms share the space.", "Our own script averages the atoms' charges, and gives any maximum of the density on a bond between two like atoms of a non-metal or metalloid to those atoms.", "Electrons between the atoms, as in an electride, count as an atom's unless the density has a maximum there.", "The values leave out spin–orbit coupling."], "structure": {"cell": {"a": 9.701, "b": 3.276, "c": 6.841, "beta": 110.85}, "sites": [["Mg", "2a", 0, 0, 0], ["Au", "4i", 0.3316, 0, 0.1819], ["Au", "4i", 0.3547, 0, 0.6596], ["Al", "2c", 0, 0, 0.5]], "relaxed_in": "r²SCAN", "starting_structure": "a guess, made by putting other elements into another crystal's structure, and relaxing or resizing it with learned potentials"}, "values": {"mean_charges_e": {"Mg": 1.65, "Au": -0.91, "Al": 1.99}, "charges_of_unlike_sites_e": {"Au1": -0.84, "Au2": -0.98}, "mean_basin_volumes_Å3": {"Mg": 5.5, "Au": 22.5, "Al": 6.2}}, "ground_state": {"method": "r²SCAN", "program": "our DFT code", "energy_above_hull_meV_per_atom": 7, "magnetic_order": "none"}, "run_times": {"this_property": ["Our DFT code, r²SCAN single point with Bader charges (6 atoms, 972 k-points): 36 s on 4 vCPUs (AMD EPYC)."]}}